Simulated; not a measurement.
{"formula": "Pd6GaAs", "space_group": "P4/mmm", "property": "orbital make-up of the electronic states", "method": {"name": "r²SCAN, with Löwdin's projections of the states", "program": "our DFT code", "known_error": "In our tests on 61 crystals, our DFT code and VASP agreed within 0.05 eV on a centre and 1 point on a share nine times in ten, but another choice of orbitals often changes a share by 10 to 60% of itself, and typically moves a centre by 0.1 eV, or by 0.3 for an early metal's d and 0.7 for a metal's p."}, "notes": ["Our DFT code projects the states on free atoms' orbitals, made orthogonal by Löwdin's method, and our own script averages over energy, so counts and shares are approximate.", "A shell's centre is the mean energy of the middle 80% of its filled states, over all its element's atoms, and its marks are the means around their 10% and 90% points. Its count includes its share of the bonds, so a formally empty shell has one too.", "Energies are from the Fermi level, and states are counted down to −12 eV, or −17 for Ga 4s, Ga 4p, As 4s and As 4p. A shell may have gaps between its marks, so its centre is a mean and needn't be a level. Weight in a distant band can pull a mark far out, and the centre too.", "Densities of states are of both spins, and are converged to about 5%, except beside narrow peaks and in dips. Those at the Fermi level are averaged over about 0.1 eV, so beside a steep edge they take in its tail.", "The rest of the states lies in shells that aren't named, such as most elements' outer s, or in no orbital, as between the atoms. Most metals' empty p shells aren't projected on, so their neighbours' counts and shares take in part of that weight."], "values": {"filled_shells": {"Pd 4d": {"electrons_per_atom": 9.3, "centre_eV": -2.82, "lower_mark_eV": -4.9, "upper_mark_eV": -0.9}, "Ga 4s": {"electrons_per_atom": 1.2, "centre_eV": -6.53, "lower_mark_eV": -8.4, "upper_mark_eV": -0.8}, "Ga 4p": {"electrons_per_atom": 1.9, "centre_eV": -3.96, "lower_mark_eV": -6.0, "upper_mark_eV": -1.6}, "As 4s": {"electrons_per_atom": 1.7, "centre_eV": -11.36, "lower_mark_eV": -12.8, "upper_mark_eV": -2.0}, "As 4p": {"electrons_per_atom": 3.2, "centre_eV": -5.05, "lower_mark_eV": -6.4, "upper_mark_eV": -1.8}}, "states_at_the_fermi_level_per_eV_per_atom": 0.36, "mean_states_per_eV_per_atom_in_ranges_from_the_fermi_level": {"−1.5 to 0 eV": 1.09, "−0.3 to 0 eV": 0.67, "0 to 0.3 eV": 0.22, "0 to 1.5 eV": 0.4}, "shares_at_the_fermi_level_percent": {"Pd 4d": 85, "As 4p": 6, "Ga 4s": 3, "Ga 4p": 2, "the rest": 4}, "states_at_the_fermi_level_per_eV_per_atom_of_its_element": {"Pd 4d": 0.41, "Ga 4s": 0.077, "Ga 4p": 0.044, "As 4s": 0.004, "As 4p": 0.17}}, "structure": {"cell": {"a": 3.892, "c": 7.842}, "sites": [["Pd", "1a", 0, 0, 0], ["Pd", "1b", 0, 0, 0.5], ["Pd", "4i", 0, 0.5, 0.2487], ["Ga", "1c", 0.5, 0.5, 0], ["As", "1d", 0.5, 0.5, 0.5]], "relaxed_in": "r²SCAN", "starting_structure": "a guess, made by putting other elements into a known structure and scaling its cell"}, "ground_state": {"method": "r²SCAN", "program": "our DFT code", "energy_above_hull_meV_per_atom": 103, "magnetic_order": "none"}, "notes_on_the_results": {"notes": ["Within 1.5 eV of the Fermi level the density of states, per eV and atom and averaged over about 0.1 eV, is highest (1.96) at −1.25 eV. It stays above half of that from −2.43 to −0.98 eV, which reaches beyond those 1.5 eV. Within 1.5 eV of the Fermi level it is lowest (0.21) at +0.15 eV."]}, "run_times": {"this_property": ["Our DFT code, r²SCAN single point with density of states (8 atoms, 405 k-points, 2,601-point k-mesh for the density of states): 13 s on 16 vCPUs (AMD EPYC)."]}}